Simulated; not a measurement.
{"series": "Grain boundaries in Si (diamond): the misorientation of the (111) twin, on other planes through [1-10]", "what_changes": "the plane's inclination to (111)", "about": "These values are gathered from the members' own records, and the series may have further members that aren't given here. A pair of members is compared in the methods that have both. The methods disagree on it if two put it in opposite orders, each by more than any stated margin, and it's otherwise too close to tell if one is within that margin. Signs are counted likewise. A percentage is null where the mean size is within the margin. Agreement between methods doesn't show that they're right.", "quantities": [{"quantity": "the boundary's energy, in J/m²", "methods_and_checks": [{"for": ["0°, Σ3 (111)[1-10] symmetric tilt boundary"], "about": "DFT at 0 K in the DFT code, on the lowest form that a search with potentials found, but for any that was set aside. r²SCAN relaxed it, and HSE06 and PBEsol are single points, scaled to their own bulk volumes. The parted faces keep the boundary's repeat, or a small multiple of it, with no larger reconstruction, and may keep part of the boundary. A larger repeat or a further search may find a weaker cut. Our energies of semiconductors' boundaries have no lab check, as we found no usable measurement in Si or Ge."}, {"for": ["22°, Σ3 (331)/(5 5 11)[1-10] asymmetric tilt boundary", "25.2°, Σ3 (441)/(225)[1-10] asymmetric tilt boundary", "29.5°, Σ3 (771)/(113)[1-10] asymmetric tilt boundary", "35.3°, Σ3 (110)/(114)[1-10] asymmetric tilt boundary", "43.3°, Σ3 (55-1)/(117)[1-10] asymmetric tilt boundary", "48.5°, Σ3 (33-1)/(1 1 13)[1-10] asymmetric tilt boundary", "54.7°, Σ3 (22-1)/(001)[1-10] asymmetric tilt boundary", "62.1°, Σ3 (77-5)/(-1 -1 11)[1-10] asymmetric tilt boundary", "70.5°, Σ3 (11-1)/(-1-15)[1-10] asymmetric tilt boundary", "80.0°, Σ3 (55-7)/(-1-13)[1-10] asymmetric tilt boundary", "90.0°, Σ3 (112)[1-10] symmetric tilt boundary"], "about": "DFT at 0 K in the DFT code, on the lowest form that a search with potentials found, but for any that was set aside. r²SCAN relaxed it, and HSE06 and PBEsol are single points, scaled to their own bulk volumes. The parted faces keep the boundary's repeat, with no larger reconstruction, and may keep part of the boundary. A larger repeat or a further search may find a weaker cut. Our energies of semiconductors' boundaries have no lab check, as we found no usable measurement in Si or Ge."}], "members": [{"member": "0°, Σ3 (111)[1-10] symmetric tilt boundary", "r²SCAN": 0.018, "HSE06": 0.025, "PBEsol": 0.006}, {"member": "22°, Σ3 (331)/(5 5 11)[1-10] asymmetric tilt boundary", "note": "Few or none of the search's random starts led straight to this form, so a lower one may well exist.", "r²SCAN": 0.307, "HSE06": 0.313, "PBEsol": 0.239}, {"member": "25.2°, Σ3 (441)/(225)[1-10] asymmetric tilt boundary", "note": "Few or none of the search's random starts led straight to this form, so a lower one may well exist.", "r²SCAN": 0.344, "HSE06": 0.351, "PBEsol": 0.268}, {"member": "29.5°, Σ3 (771)/(113)[1-10] asymmetric tilt boundary", "r²SCAN": 0.395, "HSE06": 0.404, "PBEsol": 0.311}, {"member": "35.3°, Σ3 (110)/(114)[1-10] asymmetric tilt boundary", "note": "On average its cut runs about 2 Å to one side of the boundary's plane, so one face may keep most or all of the boundary. The grains are distorted even in their middles (an atom's neighbours lie up to 0.16 Å from their places), so the two boundaries interact. ", "r²SCAN": 0.455, "HSE06": 0.464, "PBEsol": 0.359}, {"member": "43.3°, Σ3 (55-1)/(117)[1-10] asymmetric tilt boundary", "note": "The grains are distorted even in their middles (an atom's neighbours lie up to 0.15 Å from their places), so the two boundaries interact. ", "r²SCAN": 0.538, "HSE06": 0.543, "PBEsol": 0.427}, {"member": "48.5°, Σ3 (33-1)/(1 1 13)[1-10] asymmetric tilt boundary", "note": "Few or none of the search's random starts led straight to this form, so a lower one may well exist.", "r²SCAN": 0.588, "HSE06": 0.6, "PBEsol": 0.468}, {"member": "54.7°, Σ3 (22-1)/(001)[1-10] asymmetric tilt boundary", "r²SCAN": 0.642, "HSE06": 0.637, "PBEsol": 0.514}, {"member": "62.1°, Σ3 (77-5)/(-1 -1 11)[1-10] asymmetric tilt boundary", "note": "Few or none of the search's random starts led straight to this form, so a lower one may well exist.", "r²SCAN": 0.592, "HSE06": 0.59, "PBEsol": 0.476}, {"member": "70.5°, Σ3 (11-1)/(-1-15)[1-10] asymmetric tilt boundary", "note": "Few or none of the search's random starts led straight to this form, so a lower one may well exist.", "r²SCAN": 0.721, "HSE06": 0.697, "PBEsol": 0.618}, {"member": "80.0°, Σ3 (55-7)/(-1-13)[1-10] asymmetric tilt boundary", "note": "Few or none of the search's random starts led straight to this form, so a lower one may well exist.", "r²SCAN": 0.64, "HSE06": 0.637, "PBEsol": 0.565}, {"member": "90.0°, Σ3 (112)[1-10] symmetric tilt boundary", "note": "Few or none of the search's random starts led straight to this form, so a lower one may well exist.", "r²SCAN": 0.426, "HSE06": 0.401, "PBEsol": 0.346}], "agreement": {"margin": 0.02, "all methods": {"on_each_member's_sign": {"agree": 11, "disagree": 0, "too_close_to_tell": 1}, "on_each_pair's_order": {"agree": 62, "disagree": 0, "too_close_to_tell": 4}}, "HSE06 against r²SCAN": {"on_each_member's_sign": {"agree": 11, "disagree": 0, "too_close_to_tell": 1}, "on_each_pair's_order": {"agree": 63, "disagree": 0, "too_close_to_tell": 3}, "mean_difference": -0.000333, "mean_absolute_difference_as_percent_of_the_mean_size": 2.0, "mean_absolute_difference_in_changes_between_members_as_percent_of_their_mean_size": 6.1}, "PBEsol against r²SCAN": {"on_each_member's_sign": {"agree": 11, "disagree": 0, "too_close_to_tell": 1}, "on_each_pair's_order": {"agree": 63, "disagree": 0, "too_close_to_tell": 3}, "mean_difference": -0.0891, "mean_absolute_difference_as_percent_of_the_mean_size": 18.9, "mean_absolute_difference_in_changes_between_members_as_percent_of_their_mean_size": 15.9}}}, {"quantity": "the work of separation, in J/m²", "methods_and_checks": [{"for": ["0°, Σ3 (111)[1-10] symmetric tilt boundary"], "about": "DFT at 0 K in the DFT code, on the lowest form that a search with potentials found, but for any that was set aside. r²SCAN relaxed it, and HSE06 and PBEsol are single points, scaled to their own bulk volumes. The parted faces keep the boundary's repeat, or a small multiple of it, with no larger reconstruction, and may keep part of the boundary. A larger repeat or a further search may find a weaker cut. Our energies of semiconductors' boundaries have no lab check, as we found no usable measurement in Si or Ge."}, {"for": ["22°, Σ3 (331)/(5 5 11)[1-10] asymmetric tilt boundary", "25.2°, Σ3 (441)/(225)[1-10] asymmetric tilt boundary", "29.5°, Σ3 (771)/(113)[1-10] asymmetric tilt boundary", "35.3°, Σ3 (110)/(114)[1-10] asymmetric tilt boundary", "43.3°, Σ3 (55-1)/(117)[1-10] asymmetric tilt boundary", "48.5°, Σ3 (33-1)/(1 1 13)[1-10] asymmetric tilt boundary", "54.7°, Σ3 (22-1)/(001)[1-10] asymmetric tilt boundary", "62.1°, Σ3 (77-5)/(-1 -1 11)[1-10] asymmetric tilt boundary", "70.5°, Σ3 (11-1)/(-1-15)[1-10] asymmetric tilt boundary", "80.0°, Σ3 (55-7)/(-1-13)[1-10] asymmetric tilt boundary", "90.0°, Σ3 (112)[1-10] symmetric tilt boundary"], "about": "DFT at 0 K in the DFT code, on the lowest form that a search with potentials found, but for any that was set aside. r²SCAN relaxed it, and HSE06 and PBEsol are single points, scaled to their own bulk volumes. The parted faces keep the boundary's repeat, with no larger reconstruction, and may keep part of the boundary. A larger repeat or a further search may find a weaker cut. Our energies of semiconductors' boundaries have no lab check, as we found no usable measurement in Si or Ge."}], "members": [{"member": "0°, Σ3 (111)[1-10] symmetric tilt boundary", "r²SCAN": 2.9, "HSE06": 2.92, "PBEsol": 2.72}, {"member": "22°, Σ3 (331)/(5 5 11)[1-10] asymmetric tilt boundary", "note": "Few or none of the search's random starts led straight to this form, so a lower one may well exist.", "r²SCAN": 2.82, "HSE06": 2.81, "PBEsol": 2.64}, {"member": "25.2°, Σ3 (441)/(225)[1-10] asymmetric tilt boundary", "note": "Few or none of the search's random starts led straight to this form, so a lower one may well exist.", "r²SCAN": 2.84, "HSE06": 2.83, "PBEsol": 2.64}, {"member": "29.5°, Σ3 (771)/(113)[1-10] asymmetric tilt boundary", "r²SCAN": 2.91, "HSE06": 2.9, "PBEsol": 2.69}, {"member": "35.3°, Σ3 (110)/(114)[1-10] asymmetric tilt boundary", "note": "On average its cut runs about 2 Å to one side of the boundary's plane, so one face may keep most or all of the boundary. The grains are distorted even in their middles (an atom's neighbours lie up to 0.16 Å from their places), so the two boundaries interact. ", "r²SCAN": 2.7, "HSE06": 2.68, "PBEsol": 2.52}, {"member": "43.3°, Σ3 (55-1)/(117)[1-10] asymmetric tilt boundary", "note": "The grains are distorted even in their middles (an atom's neighbours lie up to 0.15 Å from their places), so the two boundaries interact. ", "r²SCAN": 2.6, "HSE06": 2.6, "PBEsol": 2.46}, {"member": "48.5°, Σ3 (33-1)/(1 1 13)[1-10] asymmetric tilt boundary", "note": "Few or none of the search's random starts led straight to this form, so a lower one may well exist.", "r²SCAN": 2.58, "HSE06": 2.56, "PBEsol": 2.46}, {"member": "54.7°, Σ3 (22-1)/(001)[1-10] asymmetric tilt boundary", "r²SCAN": 2.59, "HSE06": 2.61, "PBEsol": 2.47}, {"member": "62.1°, Σ3 (77-5)/(-1 -1 11)[1-10] asymmetric tilt boundary", "note": "Few or none of the search's random starts led straight to this form, so a lower one may well exist.", "r²SCAN": 2.73, "HSE06": 2.75, "PBEsol": 2.63}, {"member": "70.5°, Σ3 (11-1)/(-1-15)[1-10] asymmetric tilt boundary", "note": "Few or none of the search's random starts led straight to this form, so a lower one may well exist.", "r²SCAN": 2.5, "HSE06": 2.55, "PBEsol": 2.35}, {"member": "80.0°, Σ3 (55-7)/(-1-13)[1-10] asymmetric tilt boundary", "note": "Few or none of the search's random starts led straight to this form, so a lower one may well exist.", "r²SCAN": 2.53, "HSE06": 2.52, "PBEsol": 2.33}, {"member": "90.0°, Σ3 (112)[1-10] symmetric tilt boundary", "note": "Few or none of the search's random starts led straight to this form, so a lower one may well exist.", "r²SCAN": 2.94, "HSE06": 2.97, "PBEsol": 2.73}], "agreement": {"margin": 0.04, "all methods": {"on_each_member's_sign": {"agree": 12, "disagree": 0}, "on_each_pair's_order": {"agree": 53, "disagree": 0, "too_close_to_tell": 13}}, "HSE06 against r²SCAN": {"on_each_member's_sign": {"agree": 12, "disagree": 0}, "on_each_pair's_order": {"agree": 55, "disagree": 0, "too_close_to_tell": 11}, "mean_difference": 0.005, "mean_absolute_difference_as_percent_of_the_mean_size": 0.7, "mean_absolute_difference_in_changes_between_members_as_percent_of_their_mean_size": 13.5}, "PBEsol against r²SCAN": {"on_each_member's_sign": {"agree": 12, "disagree": 0}, "on_each_pair's_order": {"agree": 55, "disagree": 0, "too_close_to_tell": 11}, "mean_difference": -0.167, "mean_absolute_difference_as_percent_of_the_mean_size": 6.1, "mean_absolute_difference_in_changes_between_members_as_percent_of_their_mean_size": 24.8}}}, {"quantity": "the excess volume, in Å³/Å²", "methods_and_checks": [{"for": ["0°, Σ3 (111)[1-10] symmetric tilt boundary"], "about": "DFT at 0 K in the DFT code, on the lowest form that a search with potentials found, but for any that was set aside. r²SCAN relaxed it, and HSE06 and PBEsol are single points, scaled to their own bulk volumes. The parted faces keep the boundary's repeat, or a small multiple of it, with no larger reconstruction, and may keep part of the boundary. A larger repeat or a further search may find a weaker cut. Our energies of semiconductors' boundaries have no lab check, as we found no usable measurement in Si or Ge."}, {"for": ["22°, Σ3 (331)/(5 5 11)[1-10] asymmetric tilt boundary", "25.2°, Σ3 (441)/(225)[1-10] asymmetric tilt boundary", "29.5°, Σ3 (771)/(113)[1-10] asymmetric tilt boundary", "35.3°, Σ3 (110)/(114)[1-10] asymmetric tilt boundary", "43.3°, Σ3 (55-1)/(117)[1-10] asymmetric tilt boundary", "48.5°, Σ3 (33-1)/(1 1 13)[1-10] asymmetric tilt boundary", "54.7°, Σ3 (22-1)/(001)[1-10] asymmetric tilt boundary", "62.1°, Σ3 (77-5)/(-1 -1 11)[1-10] asymmetric tilt boundary", "70.5°, Σ3 (11-1)/(-1-15)[1-10] asymmetric tilt boundary", "80.0°, Σ3 (55-7)/(-1-13)[1-10] asymmetric tilt boundary", "90.0°, Σ3 (112)[1-10] symmetric tilt boundary"], "about": "DFT at 0 K in the DFT code, on the lowest form that a search with potentials found, but for any that was set aside. r²SCAN relaxed it, and HSE06 and PBEsol are single points, scaled to their own bulk volumes. The parted faces keep the boundary's repeat, with no larger reconstruction, and may keep part of the boundary. A larger repeat or a further search may find a weaker cut. Our energies of semiconductors' boundaries have no lab check, as we found no usable measurement in Si or Ge."}], "members": [{"member": "0°, Σ3 (111)[1-10] symmetric tilt boundary", "r²SCAN": 0.02}, {"member": "22°, Σ3 (331)/(5 5 11)[1-10] asymmetric tilt boundary", "note": "Few or none of the search's random starts led straight to this form, so a lower one may well exist.", "r²SCAN": 0.03}, {"member": "25.2°, Σ3 (441)/(225)[1-10] asymmetric tilt boundary", "note": "Few or none of the search's random starts led straight to this form, so a lower one may well exist.", "r²SCAN": 0.03}, {"member": "29.5°, Σ3 (771)/(113)[1-10] asymmetric tilt boundary", "r²SCAN": 0.04}, {"member": "35.3°, Σ3 (110)/(114)[1-10] asymmetric tilt boundary", "note": "On average its cut runs about 2 Å to one side of the boundary's plane, so one face may keep most or all of the boundary. The grains are distorted even in their middles (an atom's neighbours lie up to 0.16 Å from their places), so the two boundaries interact. ", "r²SCAN": 0.05}, {"member": "43.3°, Σ3 (55-1)/(117)[1-10] asymmetric tilt boundary", "note": "The grains are distorted even in their middles (an atom's neighbours lie up to 0.15 Å from their places), so the two boundaries interact. ", "r²SCAN": 0.07}, {"member": "48.5°, Σ3 (33-1)/(1 1 13)[1-10] asymmetric tilt boundary", "note": "Few or none of the search's random starts led straight to this form, so a lower one may well exist.", "r²SCAN": 0.08}, {"member": "54.7°, Σ3 (22-1)/(001)[1-10] asymmetric tilt boundary", "r²SCAN": 0.1}, {"member": "62.1°, Σ3 (77-5)/(-1 -1 11)[1-10] asymmetric tilt boundary", "note": "Few or none of the search's random starts led straight to this form, so a lower one may well exist.", "r²SCAN": 0.14}, {"member": "70.5°, Σ3 (11-1)/(-1-15)[1-10] asymmetric tilt boundary", "note": "Few or none of the search's random starts led straight to this form, so a lower one may well exist.", "r²SCAN": 0.37}, {"member": "80.0°, Σ3 (55-7)/(-1-13)[1-10] asymmetric tilt boundary", "note": "Few or none of the search's random starts led straight to this form, so a lower one may well exist.", "r²SCAN": 0.37}, {"member": "90.0°, Σ3 (112)[1-10] symmetric tilt boundary", "note": "Few or none of the search's random starts led straight to this form, so a lower one may well exist.", "r²SCAN": 0.39}]}]}